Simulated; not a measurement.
{"formula": "ScNb4S8", "space_group": "P6_3/mmc", "property": "orbital make-up of the electronic states", "method": {"name": "r²SCAN, with Löwdin's projections of the states", "program": "our DFT code", "known_error": "In our tests on 61 crystals, our DFT code and VASP agreed within 0.05 eV on a centre and 1 point on a share nine times in ten, but another choice of orbitals often changes a share by 10 to 60% of itself, and typically moves a centre by 0.1 eV, or by 0.3 for an early metal's d and 0.7 for a metal's p."}, "notes": ["Our DFT code projects the states on free atoms' orbitals, made orthogonal by Löwdin's method, and our own script averages over energy, so counts and shares are approximate."], "structure": {"cell": {"a": 6.713, "c": 12.902}, "sites": [["Sc", "2a", 0, 0, 0], ["Nb", "2b", 0, 0, 0.25], ["Nb", "6h", 0.4943, 0.9886, 0.25], ["S", "4f", "1/3", "2/3", 0.1276], ["S", "12k", 0.1677, 0.3354, 0.6293]], "relaxed_in": "r²SCAN", "starting_structure": "a guess, made by putting other elements into another crystal's structure, and relaxing or resizing it with learned potentials"}, "values": {"filled_shells": null, "shares_at_the_fermi_level_percent": null}, "ground_state": {"method": "r²SCAN", "program": "our DFT code", "energy_above_hull_meV_per_atom": 0, "magnetic_order": "none"}, "notes_on_the_results": {"notes": ["A run for this analysis departs from the ground state's: a moment differs by 0.17 μB. So one of the two isn't converged, or they are in different states. For that reason its figures, which follow, don't count as the crystal's values. Filled states per atom, of the shells that this analysis covers, with their centre, and in brackets their mean energies around the 10% and the 90% mark: Sc 3d, 1.6 electrons at −3.81 eV (−10.14 to −0.79); Nb 4d, 4.1 electrons at −3.03 eV (−8.96 to −0.40); S 3p, 4.5 electrons at −3.71 eV (−5.60 to −2.02). Energies are from the Fermi level, and states are counted down to −17 eV. A shell may have gaps between its marks, and a little weight in a distant band can pull either one far out. The d shell of Sc is wide enough to take in part of its neighbours' states, so its count can be too high.", "A run for this analysis departs from the ground state's: a moment differs by 0.17 μB. So one of the two isn't converged, or they are in different states. For that reason its figures, which follow, don't count as the crystal's values. States at the Fermi level, per eV and per atom of each element: Sc 3d 0.168, Nb 4d 0.919 and S 3p 0.098. So the states there are 3% Sc 3d, 76% Nb 4d, 16% S 3p and 5% in other orbitals. The d shell of Sc is wide enough to take in part of its neighbours' states, so its share can be too high. All the states, of both spins, per eV and atom: 0.373 at the Fermi level. Below it they average 0.353 over 0.3 eV and 0.363 over 1.5 eV, and above it 0.206 and 0.159. Within 1.5 eV of the Fermi level, and averaged over about 0.1 eV, that density is highest (1.11) at the upper end of that range. Unaveraged, it is under 0.002, as in a gap or a very light band, from about +0.88 to +1.18 eV.", "The remaining notes are on the crystal's structure and ground state.", "The ground state's Fermi level lies about 0.9 eV below a gap of about 0.3 eV, with 2 holes between them for every 26 atoms."]}, "run_times": {"this_property": ["Our DFT code, r²SCAN single point with density of states, 3 runs (26 atoms, 720-point k-mesh for the density of states, spin-polarised): from 77 s (108 k-points) to 2.4 min (405 k-points) on 16 vCPUs (AMD EPYC), summing to 5.8 min."]}}